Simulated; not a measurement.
{"series": "Adsorption of N2O on layered materials", "what_changes": "the material", "about": "These values are gathered from the members' own records, and the series may have further members that aren't given here. A pair of members is compared in the methods that have both. The methods disagree on it if two put it in opposite orders, each by more than any stated margin, and it's otherwise too close to tell if one is within that margin. Signs are counted likewise. A percentage is null where the mean size is within the margin. Agreement between methods doesn't show that they're right.", "quantities": [{"quantity": "adsorption energy, in eV", "methods_and_checks": ["Plane-wave PAW DFT, with one adsorbate in a periodic slab's cell. A learned potential proposed the poses, r²SCAN+rVV10 relaxed the best, and the other functionals took its lowest structure, which they relaxed again on metals and left as it was elsewhere, so another form may be lower in them. Each value is for the lowest structure found in which the adsorbate stays whole, counted from the clean slab and the free adsorbate, and is negative for binding. A member that reacted in every start, or in effect in its lowest structure, is missing. Reactions weren't searched for and no barrier was calculated, so a member with no remark on a lower product may be only metastable too. Members can also differ in their cell, as each one's coverage shows, and unlike surfaces in their slab's thickness and in how fully they're ended."], "members": [{"member": "a free sheet of graphene", "note": "0.8 per nm²; no bond to the surface", "r²SCAN+rVV10": -0.19, "rev-vdW-DF2": -0.16, "RPBE-D3": -0.16}, {"member": "a free monolayer of h-BN", "note": "0.7 per nm²; no bond to the surface; its class is unchecked against measurements", "r²SCAN+rVV10": -0.18, "rev-vdW-DF2": -0.15, "RPBE-D3": -0.15, "HSE06-D3": -0.16, "ωB97M-V": -0.19}, {"member": "a free monolayer of MoS₂", "note": "0.7 per nm²; no bond to the surface; its class is unchecked against measurements", "r²SCAN+rVV10": -0.18, "rev-vdW-DF2": -0.16, "RPBE-D3": -0.17, "HSE06-D3": -0.22, "ωB97M-V": -0.2}, {"member": "a free monolayer of WSe₂", "note": "0.7 per nm²; no bond to the surface; its class is unchecked against measurements", "r²SCAN+rVV10": -0.18, "rev-vdW-DF2": -0.15, "RPBE-D3": -0.19, "HSE06-D3": -0.23, "ωB97M-V": -0.2}], "agreement": {"margin": 0.05, "all methods": {"on_each_member's_sign": {"agree": 4, "disagree": 0}, "on_each_pair's_order": {"agree": 0, "disagree": 0, "too_close_to_tell": 6}}, "rev-vdW-DF2 against r²SCAN+rVV10": {"on_each_member's_sign": {"agree": 4, "disagree": 0}, "on_each_pair's_order": {"agree": 0, "disagree": 0, "too_close_to_tell": 6}, "mean_difference": 0.0275, "mean_absolute_difference_as_percent_of_the_mean_size": 15.1, "mean_absolute_difference_in_changes_between_members_as_percent_of_their_mean_size": null}, "RPBE-D3 against r²SCAN+rVV10": {"on_each_member's_sign": {"agree": 4, "disagree": 0}, "on_each_pair's_order": {"agree": 0, "disagree": 0, "too_close_to_tell": 6}, "mean_difference": 0.015, "mean_absolute_difference_as_percent_of_the_mean_size": 11.0, "mean_absolute_difference_in_changes_between_members_as_percent_of_their_mean_size": null}, "HSE06-D3 against r²SCAN+rVV10": {"on_each_member's_sign": {"agree": 3, "disagree": 0}, "on_each_pair's_order": {"agree": 0, "disagree": 0, "too_close_to_tell": 3}, "mean_difference": -0.0233, "mean_absolute_difference_as_percent_of_the_mean_size": 20.4, "mean_absolute_difference_in_changes_between_members_as_percent_of_their_mean_size": null}, "ωB97M-V against r²SCAN+rVV10": {"on_each_member's_sign": {"agree": 3, "disagree": 0}, "on_each_pair's_order": {"agree": 0, "disagree": 0, "too_close_to_tell": 3}, "mean_difference": -0.0167, "mean_absolute_difference_as_percent_of_the_mean_size": 9.3, "mean_absolute_difference_in_changes_between_members_as_percent_of_their_mean_size": null}}}]}